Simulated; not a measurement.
{"formula": "Ti10MnSb5", "space_group": "I422", "property": "orbital make-up of the electronic states", "method": {"name": "r²SCAN, with Löwdin's projections of the states", "program": "our DFT code", "known_error": "In our tests on 61 crystals, our DFT code and VASP agreed within 0.05 eV on a centre and 1 point on a share nine times in ten, but another choice of orbitals often changes a share by 10 to 60% of itself, and typically moves a centre by 0.1 eV, or by 0.3 for an early metal's d and 0.7 for a metal's p."}, "notes": ["Our DFT code projects the states on free atoms' orbitals, made orthogonal by Löwdin's method, and our own script averages over energy, so counts and shares are approximate.", "A shell's centre is the mean energy of the middle 80% of its filled states, over all its element's atoms, and its marks are the means around their 10% and 90% points. Its count includes its share of the bonds, so a formally empty shell has one too.", "Energies are from the Fermi level, and states are counted down to −12 eV, or −17 for Ti 3d, Sb 5s and Sb 5p. A shell may have gaps between its marks, so its centre is a mean and needn't be a level. Weight in a distant band can pull a mark far out, and the centre too.", "Densities of states are of both spins, and are converged to about 5%, except beside narrow peaks and in dips. Those at the Fermi level are averaged over about 0.1 eV, so beside a steep edge they take in its tail.", "The rest of the states lies in shells that aren't named, such as most elements' outer s, or in no orbital, as between the atoms. Most metals' empty p shells aren't projected on, so their neighbours' counts and shares take in part of that weight.", "These states are calculated without spin–orbit coupling, which would split Sb 5p.", "The remaining notes are on the crystal's structure and ground state.", "r²SCAN can give a metal moments that are too large, or that the real one lacks, and can choose the wrong order."], "values": {"filled_shells": {"Ti 3d": {"electrons_per_atom": 3.0, "centre_eV": -1.44, "lower_mark_eV": -4.4, "upper_mark_eV": -0.3}, "Mn 3d": {"electrons_per_atom": 5.7, "centre_eV": -2.61, "lower_mark_eV": -3.9, "upper_mark_eV": -0.8}, "Sb 5s": {"electrons_per_atom": 1.5, "centre_eV": -10.49, "lower_mark_eV": -11.3, "upper_mark_eV": -8.1}, "Sb 5p": {"electrons_per_atom": 3.8, "centre_eV": -3.89, "lower_mark_eV": -5.6, "upper_mark_eV": -2.2}}, "states_at_the_fermi_level_per_eV_per_atom": 0.73, "mean_states_per_eV_per_atom_in_ranges_from_the_fermi_level": {"−1.5 to 0 eV": 1.03, "−0.3 to 0 eV": 0.85, "0 to 0.3 eV": 0.72, "0 to 1.5 eV": 0.97}, "shares_at_the_fermi_level_percent": {"Ti 3d": 83, "Mn 3d": 6, "Sb 5p": 3, "the rest": 8}, "states_at_the_fermi_level_per_eV_per_atom_of_its_element": {"Ti 3d": 0.97, "Mn 3d": 0.65, "Sb 5s": 0.008, "Sb 5p": 0.064}}, "structure": {"cell": {"a": 10.487, "c": 5.268}, "sites": [["Ti", "4c", 0, 0.5, 0], ["Ti", "16k", 0.076, 0.2211, 0.7606], ["Mn", "2a", 0, 0, 0], ["Sb", "2b", 0, 0, 0.5], ["Sb", "8j", 0.3367, 0.8367, 0.25]], "relaxed_in": "r²SCAN", "starting_structure": "a guess, made by putting other elements into another crystal's structure, and relaxing or resizing it with learned potentials"}, "ground_state": {"method": "r²SCAN", "program": "our DFT code", "energy_above_hull_meV_per_atom": 0, "magnetic_order": "antiferromagnetic"}, "notes_on_the_results": {"notes": ["Within 1.5 eV of the Fermi level the density of states, per eV and atom and averaged over about 0.1 eV, is highest (1.63) at −0.80 eV. It stays above half of that from −1.13 to −0.12 eV. Within 1.5 eV of the Fermi level it is lowest (0.60) at the lower end of that range."]}, "run_times": {"this_property": ["Our DFT code, r²SCAN single point with density of states (32 atoms, 112 k-points, 637-point k-mesh for the density of states, spin-polarised): 5.0 min on 16 vCPUs (AMD EPYC)."]}}